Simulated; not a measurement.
{"series": "The ideal strength of B2 crystals in shear on (1 1 2) along [-1 -1 1]", "what_changes": "the crystal", "about": "These values are gathered from the members' own records, and the series may have further members that aren't given here. A pair of members is compared in the methods that have both. The methods disagree on it if two put it in opposite orders, each by more than any stated margin, and it's otherwise too close to tell if one is within that margin. Signs are counted likewise. A percentage is null where the mean size is within the margin. Agreement between methods doesn't show that they're right.", "quantities": [{"quantity": "the peak stress, in GPa", "methods_and_checks": ["The ideal strength is the first peak of the true stress against the engineering strain, along a path that keeps the cell's periodicity and the symmetry that the load leaves. It is an upper bound for a crystal with no defects, and real ones usually fail far below it. Each functional followed its own path in VASP 6.6.1 (a patched build). On the cases calculated so far, the main method missed its check against published measurements, most of them taken from abstracts or at second hand: a crystal's lowest limit in shear differed from the stress at an indenter's first pop-in by 38% (1.9 GPa) at the median of 22 crystals, and was the higher in 12, and the order was right in 83% of the pairs whose measurements differ by over 30%."], "members": [{"member": "B2 FeAl", "note": "In r²SCAN the path becomes unstable at about 7.9% strain and 6.63 GPa, which is 42% of its highest stress, by a soft phonon at q = (0, 0.5, 0.5). Beyond that the crystal would leave this path. It may fail there, or turn into a less symmetric form that carries more, which wasn't followed. r²SCAN gives the unstrained FeAl moments of up to 0.84 μB, which lower it by 41 meV an atom. It isn't a ferromagnet, so that was taken as the functional's error, and its own atoms were given no moments. At the highest stress, r²SCAN has a state with moments of up to 1.61 μB that is 257.7 meV an atom lower. On the same structure its stress is about 1.31 GPa, against 15.9 without spin.", "r2SCAN": 15.9, "PBEsol": 12.7, "RPBE": 11.4}, {"member": "B2 CoAl", "note": "That order isn't included.", "r2SCAN": 14.1, "PBEsol": 12.5, "RPBE": 11.1}, {"member": "B2 CoFe", "PBEsol": 6.63, "r2SCAN": 12.3, "RPBE": 7.43}, {"member": "B2 NiAl", "r2SCAN": 8.38, "PBEsol": 8.33, "RPBE": 7.34}, {"member": "B2 CuBe", "note": "In r²SCAN the structure changes abruptly, or the stress dips, just past 21.0% strain and 4.36 GPa, so its highest stress may be another form's. In RPBE the structure changes abruptly, or the stress dips, just past 21.0% strain and 3.86 GPa, so its highest stress may be another form's.", "r2SCAN": 4.63, "PBEsol": 4.77, "RPBE": 4.2}, {"member": "B2 CuZn", "note": "The peak in r²SCAN, PBEsol and RPBE is under 1.5 GPa. The k-mesh can move a metal's stress by a few tenths of a GPa, so it is rough, and may be a ripple that hides a later peak.", "r2SCAN": 0.61, "PBEsol": 0.41, "RPBE": 0.34}, {"member": "B2 CuPd", "note": "In r²SCAN the path becomes unstable at about 4.2% strain and 0.88 GPa, which is 75% of its highest stress, by a soft phonon at q = (0, 0.5, 0.5). Beyond that the crystal would leave this path. It may fail there, or turn into a less symmetric form that carries more, which wasn't followed. The peak in r²SCAN, PBEsol and RPBE is under 1.5 GPa. The k-mesh can move a metal's stress by a few tenths of a GPa, so it is rough, and may be a ripple that hides a later peak.", "r2SCAN": 1.17, "PBEsol": 1.08, "RPBE": 0.87}, {"member": "B2 RuAl", "note": "In r²SCAN the path becomes unstable at about 21.2% strain and 17.1 GPa, which is 95% of its highest stress, by a soft phonon at q = (0, 0.5, 0.5). Beyond that the crystal would leave this path. It may fail there, or turn into a less symmetric form that carries more, which wasn't followed.", "r2SCAN": 18.0, "PBEsol": 16.2, "RPBE": 14.8}, {"member": "B2 RuSi", "note": "In r²SCAN the path becomes unstable at about 16.7% strain and 18.6 GPa, which is 97% of its highest stress, by a soft phonon at Γ. Beyond that the crystal would leave this path. It may fail there, or turn into a less symmetric form that carries more, which wasn't followed.", "r2SCAN": 19.1, "PBEsol": 18.5, "RPBE": 16.6}, {"member": "B2 RuGa", "note": "In r²SCAN the path becomes unstable at about 15.6% strain and 11.6 GPa, which is 83% of its highest stress, by a soft phonon at q = (0, 0.5, 0.5). Beyond that the crystal would leave this path. It may fail there, or turn into a less symmetric form that carries more, which wasn't followed.", "r2SCAN": 13.9, "PBEsol": 12.7, "RPBE": 11.1}, {"member": "B2 RhAl", "r2SCAN": 13.8, "PBEsol": 13.4, "RPBE": 11.9}], "agreement": {"margin": 0.2, "all methods": {"on_each_member's_sign": {"agree": 11, "disagree": 0}, "on_each_pair's_order": {"agree": 48, "disagree": 3, "too_close_to_tell": 4}}, "PBEsol against r2SCAN": {"on_each_member's_sign": {"agree": 11, "disagree": 0}, "on_each_pair's_order": {"agree": 48, "disagree": 3, "too_close_to_tell": 4}, "mean_difference": -1.33, "mean_absolute_difference_as_percent_of_the_mean_size": 12.3, "mean_absolute_difference_in_changes_between_members_as_percent_of_their_mean_size": 24.4}, "RPBE against r2SCAN": {"on_each_member's_sign": {"agree": 11, "disagree": 0}, "on_each_pair's_order": {"agree": 50, "disagree": 2, "too_close_to_tell": 3}, "mean_difference": -2.26, "mean_absolute_difference_as_percent_of_the_mean_size": 20.4, "mean_absolute_difference_in_changes_between_members_as_percent_of_their_mean_size": 25.6}}}, {"quantity": "the strain at the peak, in per cent", "methods_and_checks": ["The ideal strength is the first peak of the true stress against the engineering strain, along a path that keeps the cell's periodicity and the symmetry that the load leaves. It is an upper bound for a crystal with no defects, and real ones usually fail far below it. Each functional followed its own path in VASP 6.6.1 (a patched build). On the cases calculated so far, the main method missed its check against published measurements, most of them taken from abstracts or at second hand: a crystal's lowest limit in shear differed from the stress at an indenter's first pop-in by 38% (1.9 GPa) at the median of 22 crystals, and was the higher in 12, and the order was right in 83% of the pairs whose measurements differ by over 30%."], "members": [{"member": "B2 FeAl", "note": "In r²SCAN the path becomes unstable at about 7.9% strain and 6.63 GPa, which is 42% of its highest stress, by a soft phonon at q = (0, 0.5, 0.5). Beyond that the crystal would leave this path. It may fail there, or turn into a less symmetric form that carries more, which wasn't followed. r²SCAN gives the unstrained FeAl moments of up to 0.84 μB, which lower it by 41 meV an atom. It isn't a ferromagnet, so that was taken as the functional's error, and its own atoms were given no moments. At the highest stress, r²SCAN has a state with moments of up to 1.61 μB that is 257.7 meV an atom lower. On the same structure its stress is about 1.31 GPa, against 15.9 without spin.", "r2SCAN": 25.6, "PBEsol": 21.0, "RPBE": 21.0}, {"member": "B2 CoAl", "note": "That order isn't included.", "r2SCAN": 28.0, "PBEsol": 38.5, "RPBE": 35.0}, {"member": "B2 CoFe", "PBEsol": 17.5, "r2SCAN": 22.3, "RPBE": 18.7}, {"member": "B2 NiAl", "r2SCAN": 38.5, "PBEsol": 38.5, "RPBE": 38.5}, {"member": "B2 CuBe", "note": "In r²SCAN the structure changes abruptly, or the stress dips, just past 21.0% strain and 4.36 GPa, so its highest stress may be another form's. In RPBE the structure changes abruptly, or the stress dips, just past 21.0% strain and 3.86 GPa, so its highest stress may be another form's.", "r2SCAN": 29.2, "PBEsol": 29.8, "RPBE": 28.0}, {"member": "B2 CuZn", "note": "The peak in r²SCAN, PBEsol and RPBE is under 1.5 GPa. The k-mesh can move a metal's stress by a few tenths of a GPa, so it is rough, and may be a ripple that hides a later peak.", "r2SCAN": 5.7, "PBEsol": 5.2, "RPBE": 4.9}, {"member": "B2 CuPd", "note": "In r²SCAN the path becomes unstable at about 4.2% strain and 0.88 GPa, which is 75% of its highest stress, by a soft phonon at q = (0, 0.5, 0.5). Beyond that the crystal would leave this path. It may fail there, or turn into a less symmetric form that carries more, which wasn't followed. The peak in r²SCAN, PBEsol and RPBE is under 1.5 GPa. The k-mesh can move a metal's stress by a few tenths of a GPa, so it is rough, and may be a ripple that hides a later peak.", "r2SCAN": 10.5, "PBEsol": 10.5, "RPBE": 10.5}, {"member": "B2 RuAl", "note": "In r²SCAN the path becomes unstable at about 21.2% strain and 17.1 GPa, which is 95% of its highest stress, by a soft phonon at q = (0, 0.5, 0.5). Beyond that the crystal would leave this path. It may fail there, or turn into a less symmetric form that carries more, which wasn't followed.", "r2SCAN": 24.5, "PBEsol": 22.2, "RPBE": 22.5}, {"member": "B2 RuSi", "note": "In r²SCAN the path becomes unstable at about 16.7% strain and 18.6 GPa, which is 97% of its highest stress, by a soft phonon at Γ. Beyond that the crystal would leave this path. It may fail there, or turn into a less symmetric form that carries more, which wasn't followed.", "r2SCAN": 21.0, "PBEsol": 19.2, "RPBE": 21.0}, {"member": "B2 RuGa", "note": "In r²SCAN the path becomes unstable at about 15.6% strain and 11.6 GPa, which is 83% of its highest stress, by a soft phonon at q = (0, 0.5, 0.5). Beyond that the crystal would leave this path. It may fail there, or turn into a less symmetric form that carries more, which wasn't followed.", "r2SCAN": 21.0, "PBEsol": 20.4, "RPBE": 21.0}, {"member": "B2 RhAl", "r2SCAN": 31.5, "PBEsol": 33.1, "RPBE": 31.5}], "agreement": {"margin": 2.0, "all methods": {"on_each_member's_sign": {"agree": 11, "disagree": 0}, "on_each_pair's_order": {"agree": 44, "disagree": 1, "too_close_to_tell": 10}}, "PBEsol against r2SCAN": {"on_each_member's_sign": {"agree": 11, "disagree": 0}, "on_each_pair's_order": {"agree": 45, "disagree": 1, "too_close_to_tell": 9}, "mean_difference": -0.173, "mean_absolute_difference_as_percent_of_the_mean_size": 10.6, "mean_absolute_difference_in_changes_between_members_as_percent_of_their_mean_size": 39.4}, "RPBE against r2SCAN": {"on_each_member's_sign": {"agree": 11, "disagree": 0}, "on_each_pair's_order": {"agree": 45, "disagree": 1, "too_close_to_tell": 9}, "mean_difference": -0.473, "mean_absolute_difference_as_percent_of_the_mean_size": 7.4, "mean_absolute_difference_in_changes_between_members_as_percent_of_their_mean_size": 28.1}}}]}